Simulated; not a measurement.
{"material": "P6₃/mmc GaSe(0001) on P31c Si₃N₄(10-10)", "family": "junctions of semiconductors and insulators", "design": {"substrate": "Si3N4 P31c", "film": "GaSe P6_3/mmc", "fit": 1}, "method": "One abrupt interface between two stoichiometric slabs in vacuum, at 0 K, with the film strained to the substrate. Indices are on the axes of each space group's standard setting. Each crystal was relaxed beforehand in r²SCAN+rVV10 in VASP. The learned potential PET-MAD ranked its faces and endings, and with D3 chose the arrangement, and but for magnetic metals and some other magnets set the film's thinning and inner displacements and each slab's far face, which DFT holds as they are. r²SCAN+rVV10 in our DFT code (PAW, 480 eV, dipole correction) relaxed up to 6 Å on each side of the interface, and the same atoms of each slab alone, for up to three pairs of endings. The values are those of the pair with the highest work of separation less the cost of its two cuts, which is the potential's less what the bare slabs gain in DFT. Band edges are those of the unstrained bulk crystals in HSE06, plus any spin–orbit shift from r²SCAN in VASP, lined up by the atoms' potentials in each slab's middle, and followed to the interface along any field there.", "check_against_measurements": {"summary": "The valence offsets were compared with published measurements on 103 pairs, whatever face was measured, and the conduction offsets on 40, many of them derived from measured gaps. They were 0.91 and 0.93 eV off (root mean square). Half of the valence offsets were within 0.38 eV, but 19 missed by over 1 eV, and the worst by 3.9 eV. Sorted afterwards, those with a face that is said to be made neutral by a partly filled plane, or with a warning of a field, did no better than predicting no change, and those with a gap of over 6 eV were about 1.2 eV off. The work and the dipole are unchecked. About a fifth of the library was added after this comparison: most of its magnets, ordered alloys and semimetals, every crystal of over 24 atoms, and those with Pr, Nd or a noble gas.", "properties": {"valence offset": {"bar": "missed, with a mean error in a change of 0.92 eV, against a bar of 0.35 and 1.76 for predicting no change", "least_change_taken_as_resolved": "0.95 eV"}, "conduction offset": {"bar": "missed, with a mean error in a change of 0.70 eV, against a bar of 0.35 and 1.42 for predicting no change", "least_change_taken_as_resolved": "0.95 eV"}}}, "warnings": ["Only those faces of Si₃N₄ that have small cells were tried, so it may have one of lower energy.", "Nothing tests how far the two crystals would react in time, or whether this interface could be grown. Other faces, endings or oxygen contents can give very different values."], "caution": "Some of these results are doubtful; see the notes after them.", "substrate": {"formula": "Si3N4", "space_group": "P31c", "lattice_lengths_A": [7.744, 7.744, 5.614], "face": "(10-10)", "cells_in_the_ending": 1, "outer_planes_before_relaxing": "Si, SiN at 0.7 Å, N₄ at 1.2 Å, Si at 1.7 Å (the cut goes through a plane of Si₂, and leaves it partly filled, with Si)", "on_the_relaxed_bare_face": "each element's outermost atom lies at a depth of 0.0 Å for Si and 0.1 Å for N", "hse06_gap_eV": 6.14, "r2scan_rvv10_gap_without_spin_orbit_coupling_eV": 5.31, "spin_orbit_coupling_included": false, "bare_ionisation_energy_eV": 6.66, "bare_electron_affinity_eV": 0.52}, "film": {"formula": "GaSe", "space_group": "P6_3/mmc", "lattice_lengths_A": [3.757, 3.757, 16.024], "face": "(0001)", "cells_in_the_ending": 1, "outer_planes_before_relaxing": "Se, Ga at 1.2 Å", "on_the_relaxed_bare_face": "each element's outermost atom lies at a depth of 0.0 Å for Se and 1.2 Å for Ga", "note": "The lattice lengths are the unstrained crystal's, and the bare levels the strained film's.", "hse06_gap_eV": 1.79, "r2scan_rvv10_gap_without_spin_orbit_coupling_eV": 1.41, "spin_orbit_coupling_included": true, "bare_ionisation_energy_eV": 5.4, "bare_electron_affinity_eV": 3.61}, "fit": "11 cells of GaSe(0001) on 3 of Si₃N₄(10-10), with [14-50] along [1-213], in 130.4 Å² and 384 atoms; the film is strained by +1.2% and −4.2% in the plane and +1.0% along its normal", "values": {"valence_offset_eV": 0.21, "conduction_offset_eV": -4.14, "work_of_separation_J_per_m2": 0.49, "shortest_distance_across_A": 2.56, "interface_dipole_eV": -1.05, "alignment": "straddling (type I), with the lower conduction edge in GaSe and the higher valence edge in GaSe"}, "standard_errors": {}, "definitions": {"valence_offset_eV": "The film's valence edge less the substrate's.", "conduction_offset_eV": "The film's conduction edge less the substrate's.", "work_of_separation_J_per_m2": "The energy to part the interface into two relaxed slabs, with the film still strained.", "shortest_distance_across_A": "The shortest distance between an atom of the substrate and one of the film.", "interface_dipole_eV": "How far joining raises the film's levels against the substrate's, from where a common vacuum level puts them."}, "search": ["the learned potential PET-MAD, with D3's dispersion, relaxed 32 placings of 2 pairs of endings, and has a work of separation of 0.60 J/m² for this one", "Si₃N₄ ends, before relaxing and in one cell of its face, in Si, SiN at 0.7 Å, N₄ at 1.2 Å, Si at 1.7 Å (the cut goes through a plane of Si₂, and leaves it partly filled, with Si)", "GaSe ends, before relaxing and in one cell of its face, in Se, Ga at 1.2 Å"], "other_endings": ["in the same DFT with Si₃N₄ ending in N₂, Si₂N at 0.5 Å, Si at 1.1 Å, Si at 1.7 Å (the cut goes through a plane of N₄, and leaves it partly filled, with N₂), which ranks 0.58 J/m² behind: valence offset +3.24 eV, conduction offset −1.11 eV, dipole +0.20 eV and work of separation 0.14 J/m², with a bare ionisation energy of 8.44 eV for Si₃N₄ and Se–N nearest across (its joined cell's furthest atom, of N, moved 1.28 Å; less sure, for a rearranged joined cell and a rearranged bare slab)"], "bonding": "shortest distance across 2.56 Å (Se–Si, the film's atom first); contacts within 1.17 times their covalent radii and 0.7 Å of both atoms' shortest: Se–Si 2.3 per nm² at 2.56–2.60 Å", "structure": {"cell_A": [[5.614, 7.744, 0.0], [-11.227, 7.744, 0.0], [0.0, 0.0, 56.0]], "symbols": "Si Si N N N N N Si Si Si Si N N N N N N Si Si Si Si N N N N N Si Si Si Si N N N N N Si Si Si Si N N N N N N Si Si Si Si N N N N N Si Si Si Si N N N N N Si Si Si Si N N N N N N Si Si Si Si N N N N N Si Si Si Si N N N N N Si Si Si Si N N N N N N Si Si Si Si N N N N N Si Si Si Si N N N N N Si Si Si Si N N N N N N Si Si Si Si N N N N N Si Si Si Si N N N N N Si Si Si Si N N N N N N Si Si Si Si N N N N N Si Si Si Si N N N N N Si Si Si Si N N N N N N Si Si Si Si N N N N N Si Si Si Si N N N N N Si Si Si Si N N N N N N Si Si Si Si N N N N N Si Si Si Si N N N N N Si Si Si Si N N N N N N Si Si Si Si N N N N N Si Si Se Ga Ga Se Se Ga Ga Se Se Ga Ga Se Se Ga Ga Se Se Ga Ga Se Se Ga Ga Se Se Ga Ga Se Se Ga Ga Se Se Ga Ga Se Se Ga Ga Se Se Ga Ga Se Se Ga Ga Se Se Ga Ga Se Se Ga Ga Se Se Ga Ga Se Se Ga Ga Se Se Ga Ga Se Se Ga Ga Se Se Ga Ga Se Se Ga Ga Se Se Ga Ga Se Se Ga Ga Se Se Ga Ga Se Se Ga Ga Se Se Ga Ga Se Se Ga Ga Se Se Ga Ga Se Se Ga Ga Se Se Ga Ga Se Se Ga Ga Se Se Ga Ga Se Se Ga Ga Se Se Ga Ga Se", "substrate_atoms": 252, "positions_from_the_learned_potential_A": [[-0.04, 8.5, 6.84], [-2.97, 10.08, 7.46], [-4.02, 8.8, 6.98], [-1.34, 9.38, 7.31], [-3.43, 11.58, 7.11], [-5.53, 14.63, 7.33], [-8.28, 6.31, 7.68], [-9.55, 7.31, 7.94], [-6.77, 6.42, 8.45], [-1.21, 9.33, 9.13], [-2.96, 12.46, 8.43], [-6.88, 4.86, 9.12], [-2.72, 10.05, 9.28], [-9.64, 7.73, 9.61], [-6.77, 7.7, 9.62], [-5.45, 10.17, 9.61], [-4.15, 12.72, 9.74], [-5.64, 4.11, 10.05], [-4.01, 9.36, 10.14], [-4.0, 14.16, 10.69], [-6.79, 7.4, 11.29], [-5.39, 14.25, 11.71], [-8.21, 6.5, 11.69], [-0.32, 11.62, 11.78], [-4.08, 9.43, 11.86], [-1.28, 8.9, 12.17], [-0.0, 10.05, 12.44], [-5.61, 5.22, 12.82], [-2.81, 9.09, 12.99], [-8.42, 6.17, 13.37], [-4.08, 12.77, 13.64], [-6.89, 5.56, 13.94], [-8.74, 7.74, 14.02], [-5.4, 10.41, 14.12], [-2.59, 10.37, 14.14], [-3.97, 11.3, 14.56], [-1.17, 10.3, 15.13], [-6.78, 5.5, 15.68], [-2.81, 7.97, 15.71], [-1.28, 8.77, 15.95], [-8.2, 6.32, 16.23], [-3.97, 11.62, 16.26], [-1.16, 11.62, 16.26], [-5.4, 14.07, 16.28], [-4.08, 8.77, 16.56], [-0.0, 7.97, 16.81], [-3.97, 13.24, 16.83], [-3.97, 10.3, 17.38], [-1.17, 11.3, 17.96], [-5.4, 10.37, 18.37], [-2.59, 10.41, 18.39], [-0.32, 7.74, 18.49], [-4.08, 13.3, 18.57], [-6.89, 5.03, 18.87], [-5.61, 6.17, 19.14], [-0.0, 9.09, 19.53], [-2.81, 12.97, 19.69], [-2.81, 10.05, 20.08], [-4.08, 8.9, 20.35], [-1.25, 9.47, 20.66], [-3.11, 11.63, 20.76], [-5.39, 14.24, 20.81], [-8.18, 6.51, 20.79], [-9.58, 7.4, 21.22], [-6.8, 6.42, 21.84], [-1.18, 9.38, 22.39], [-2.83, 11.85, 22.49], [-6.95, 4.97, 22.79], [-2.62, 10.18, 22.92], [-3.96, 7.7, 22.9], [-1.22, 7.74, 22.89], [-5.49, 10.05, 23.27], [-4.06, 12.63, 23.41], [-5.76, 4.71, 24.11], [-3.97, 9.31, 23.47], [-3.97, 14.21, 24.09], [-6.8, 7.35, 24.6], [-5.5, 14.08, 24.8], [-8.39, 6.92, 25.24], [-0.57, 11.55, 25.45], [-4.13, 9.29, 25.25], [-1.27, 8.77, 25.55], [-0.16, 10.02, 25.09], [-2.9, 8.37, 25.91], [-5.66, 8.5, 6.84], [-8.59, 10.08, 7.46], [-9.63, 8.8, 6.98], [-6.95, 9.38, 7.31], [2.19, 3.83, 7.11], [0.08, 6.88, 7.33], [2.95, 6.31, 7.68], [1.68, 7.31, 7.94], [4.45, 6.42, 8.45], [-6.82, 9.33, 9.13], [2.66, 4.72, 8.43], [-6.88, 12.6, 9.12], [-8.33, 10.05, 9.28], [1.59, 7.73, 9.61], [4.46, 7.7, 9.62], [0.17, 2.43, 9.61], [1.47, 4.97, 9.74], [-5.64, 11.85, 10.05], [-9.63, 9.36, 10.14], [1.62, 6.41, 10.69], [4.44, 7.4, 11.29], [0.22, 6.51, 11.71], [3.02, 6.5, 11.69], [-5.93, 11.62, 11.78], [-9.7, 9.43, 11.86], [-6.89, 8.9, 12.17], [-5.61, 10.05, 12.44], [-5.61, 12.97, 12.82], [-8.42, 9.09, 12.99], [2.81, 6.17, 13.37], [1.53, 5.03, 13.64], [-6.89, 13.3, 13.94], [2.49, 7.74, 14.02], [0.22, 2.66, 14.12], [-8.2, 10.37, 14.14], [1.64, 3.56, 14.56], [-6.78, 10.3, 15.13], [-6.78, 13.24, 15.68], [-8.42, 7.97, 15.71], [-6.89, 8.77, 15.95], [3.02, 6.32, 16.23], [1.64, 3.87, 16.26], [-6.78, 11.62, 16.26], [0.22, 6.32, 16.28], [-9.7, 8.77, 16.56], [-5.61, 7.97, 16.81], [1.64, 5.5, 16.83], [1.64, 2.56, 17.38], [-6.78, 11.3, 17.96], [0.22, 2.63, 18.37], [-8.2, 10.41, 18.39], [-5.93, 7.74, 18.49], [1.53, 5.56, 18.57], [-6.89, 12.77, 18.87], [-5.61, 13.92, 19.14], [-5.61, 9.09, 19.53], [2.81, 5.22, 19.69], [-8.42, 10.05, 20.08], [-9.7, 8.9, 20.35], [-6.86, 9.47, 20.65], [2.5, 3.89, 20.75], [0.22, 6.51, 20.82], [3.03, 6.51, 20.8], [1.64, 7.41, 21.24], [4.43, 6.41, 21.81], [-6.78, 9.38, 22.39], [2.79, 4.12, 22.47], [-6.93, 12.72, 22.77], [-8.22, 10.19, 22.87], [-9.57, 7.7, 22.87], [-6.84, 7.74, 22.91], [0.13, 2.33, 23.14], [1.56, 4.9, 23.4], [-5.73, 12.46, 24.09], [-9.59, 9.33, 23.36], [1.66, 6.47, 24.11], [4.45, 7.34, 24.53], [0.13, 6.33, 24.83], [2.9, 6.91, 25.23], [-6.14, 11.58, 25.44], [-9.74, 9.41, 25.1], [-6.88, 8.82, 25.54], [-5.75, 10.04, 25.09], [-8.53, 8.55, 25.86], [-0.04, 0.75, 6.84], [-2.97, 2.34, 7.46], [1.6, 8.8, 6.98], [-1.34, 1.63, 7.31], [-3.43, 3.83, 7.11], [-5.53, 6.88, 7.33], [-2.66, 6.31, 7.68], [-3.93, 7.31, 7.94], [-1.16, 6.42, 8.45], [-1.21, 1.58, 9.13], [-2.96, 4.72, 8.43], [-1.27, 4.86, 9.12], [-2.72, 2.3, 9.28], [-4.03, 7.73, 9.61], [-1.15, 7.7, 9.62], [0.17, 10.17, 9.61], [-4.15, 4.97, 9.74], [-0.03, 4.11, 10.05], [1.6, 9.36, 10.14], [-4.0, 6.41, 10.69], [-1.17, 7.4, 11.29], [-5.39, 6.51, 11.71], [-2.6, 6.5, 11.69], [-0.32, 3.87, 11.78], [1.53, 9.43, 11.86], [-1.28, 1.16, 12.17], [-0.0, 2.3, 12.44], [-0.0, 5.22, 12.82], [2.81, 9.09, 12.99], [-2.81, 6.17, 13.37], [-4.08, 5.03, 13.64], [-1.28, 5.56, 13.94], [-3.12, 7.74, 14.02], [0.22, 10.41, 14.12], [-2.59, 2.63, 14.14], [-3.97, 3.56, 14.56], [-1.17, 2.56, 15.13], [-1.17, 5.5, 15.68], [2.81, 7.97, 15.71], [-1.28, 1.03, 15.95], [-2.59, 6.32, 16.23], [-3.97, 3.87, 16.26], [-1.16, 3.87, 16.26], [-5.4, 6.32, 16.28], [1.53, 8.77, 16.56], [-0.0, 0.22, 16.81], [-3.97, 5.5, 16.83], [1.64, 10.3, 17.38], [-1.17, 3.56, 17.96], [0.22, 10.37, 18.37], [-2.59, 2.66, 18.39], [5.3, 7.74, 18.49], [-4.08, 5.56, 18.57], [-1.28, 5.03, 18.87], [-0.0, 6.17, 19.14], [-0.0, 1.35, 19.53], [-2.81, 5.22, 19.69], [-2.81, 2.3, 20.08], [1.53, 8.9, 20.35], [-1.26, 1.72, 20.63], [-3.11, 3.88, 20.75], [-5.4, 6.51, 20.82], [-2.58, 6.52, 20.79], [-3.98, 7.41, 21.23], [-1.19, 6.43, 21.81], [-1.19, 1.63, 22.35], [-2.84, 4.11, 22.48], [-1.34, 4.99, 22.76], [-2.63, 2.44, 22.9], [1.66, 7.72, 22.91], [4.39, 7.74, 22.86], [0.11, 10.04, 23.29], [-4.09, 4.86, 23.4], [-0.12, 4.75, 24.05], [1.64, 9.33, 23.47], [-3.98, 6.44, 24.08], [-1.17, 7.33, 24.56], [-5.51, 6.32, 24.84], [-2.72, 6.81, 25.17], [-0.56, 3.82, 25.34], [1.51, 9.36, 25.25], [-1.2, 1.09, 25.39], [-0.12, 2.32, 24.94], [2.82, 8.52, 25.88], [-2.28, 10.81, 49.16], [-2.81, 12.89, 47.98], [-2.81, 12.89, 45.54], [-2.28, 10.81, 44.36], [-2.82, 12.88, 41.07], [-2.29, 10.8, 39.89], [-2.29, 10.8, 37.45], [-2.82, 12.88, 36.27], [-2.28, 10.81, 32.98], [-2.82, 12.9, 31.78], [-2.84, 12.92, 29.33], [-2.27, 10.84, 28.16], [0.28, 7.99, 49.16], [-0.26, 10.08, 47.98], [-0.26, 10.08, 45.54], [0.27, 7.99, 44.36], [-0.27, 10.07, 41.07], [0.26, 7.98, 39.89], [0.26, 7.98, 37.45], [-0.27, 10.07, 36.27], [0.27, 8.0, 32.98], [-0.26, 10.09, 31.78], [-0.24, 10.12, 29.34], [0.29, 7.99, 28.22], [2.83, 5.18, 49.16], [2.29, 7.26, 47.98], [2.29, 7.26, 45.54], [2.83, 5.18, 44.36], [2.28, 7.25, 41.07], [2.81, 5.16, 39.89], [2.81, 5.17, 37.45], [2.28, 7.25, 36.27], [2.82, 5.18, 32.98], [2.28, 7.24, 31.84], [2.2, 7.12, 29.44], [2.81, 5.15, 28.09], [-6.87, 6.58, 49.16], [-7.4, 8.67, 47.98], [-7.4, 8.67, 45.54], [-6.87, 6.58, 44.36], [-7.41, 8.66, 41.07], [-6.88, 6.57, 39.89], [-6.88, 6.58, 37.45], [-7.42, 8.66, 36.27], [-6.87, 6.59, 32.98], [-7.4, 8.66, 31.83], [-7.28, 8.58, 29.44], [-6.85, 6.56, 28.16], [-4.32, 3.77, 49.16], [-4.85, 5.85, 47.98], [-4.85, 5.85, 45.54], [-4.32, 3.77, 44.36], [-4.86, 5.84, 41.07], [-4.33, 3.76, 39.89], [-4.33, 3.76, 37.45], [-4.86, 5.84, 36.27], [-4.32, 3.77, 32.98], [-4.84, 5.86, 31.78], [-4.88, 5.81, 29.3], [-4.31, 3.8, 28.08], [3.85, 8.7, 49.16], [-2.3, 3.04, 47.98], [-2.3, 3.04, 45.54], [3.85, 8.7, 44.36], [-2.31, 3.03, 41.07], [3.84, 8.68, 39.89], [3.83, 8.69, 37.45], [-2.31, 3.03, 36.27], [3.84, 8.7, 32.98], [-2.31, 3.04, 31.8], [-2.35, 3.19, 29.38], [3.67, 8.69, 28.3], [-4.83, 13.62, 49.16], [-10.97, 7.96, 47.98], [-10.98, 7.97, 45.54], [-4.83, 13.63, 44.36], [-10.99, 7.95, 41.07], [-4.84, 13.61, 39.89], [-4.84, 13.62, 37.45], [-10.99, 7.96, 36.27], [-4.83, 13.63, 32.98], [-10.98, 7.97, 31.77], [-10.96, 7.81, 29.27], [-4.85, 13.55, 28.05], [-5.85, 10.1, 49.16], [-6.38, 12.19, 47.98], [-6.38, 12.19, 45.54], [-5.85, 10.11, 44.36], [-6.39, 12.18, 41.07], [-5.86, 10.09, 39.89], [-5.86, 10.1, 37.45], [-6.4, 12.18, 36.27], [-5.85, 10.11, 32.98], [-6.39, 12.2, 31.78], [-6.43, 12.21, 29.34], [-5.83, 10.11, 28.29], [-3.3, 7.29, 49.16], [-3.83, 9.37, 47.98], [-3.83, 9.37, 45.54], [-3.3, 7.29, 44.36], [-3.84, 9.36, 41.07], [-3.31, 7.28, 39.89], [-3.31, 7.28, 37.45], [-3.84, 9.36, 36.27], [-3.3, 7.29, 32.98], [-3.83, 9.38, 31.84], [-3.81, 9.53, 29.46], [-3.28, 7.47, 28.23], [-0.74, 4.47, 49.16], [-1.28, 6.56, 47.98], [-1.28, 6.56, 45.54], [-0.75, 4.47, 44.36], [-1.29, 6.55, 41.07], [-0.76, 4.46, 39.89], [-0.76, 4.46, 37.45], [-1.29, 6.55, 36.27], [-0.75, 4.48, 32.98], [-1.29, 6.57, 31.8], [-1.23, 6.51, 29.36], [-0.78, 4.49, 28.07], [-9.42, 9.4, 49.16], [1.27, 3.74, 47.98], [1.27, 3.74, 45.54], [-9.42, 9.4, 44.36], [1.26, 3.73, 41.07], [-9.43, 9.39, 39.89], [-9.43, 9.39, 37.45], [1.26, 3.73, 36.27], [-9.42, 9.4, 32.98], [1.27, 3.73, 31.78], [1.21, 3.82, 29.3], [-9.3, 9.26, 28.18]], "relaxed_positions_A": [[-0.04, 8.5, 6.84], [-2.97, 10.08, 7.46], [-4.02, 8.8, 6.98], [-1.34, 9.38, 7.31], [-3.43, 11.58, 7.11], [-5.53, 14.63, 7.33], [-8.28, 6.31, 7.68], [-9.55, 7.31, 7.94], [-6.77, 6.42, 8.45], [-1.21, 9.33, 9.13], [-2.96, 12.46, 8.43], [-6.88, 4.86, 9.12], [-2.72, 10.05, 9.28], [-9.64, 7.73, 9.61], [-6.77, 7.7, 9.62], [-5.45, 10.17, 9.61], [-4.15, 12.72, 9.74], [-5.64, 4.11, 10.05], [-4.01, 9.36, 10.14], [-4.0, 14.16, 10.69], [-6.79, 7.4, 11.29], [-5.39, 14.25, 11.71], [-8.21, 6.5, 11.69], [-0.32, 11.62, 11.78], [-4.08, 9.43, 11.86], [-1.28, 8.9, 12.17], [-0.0, 10.05, 12.44], [-5.61, 5.22, 12.82], [-2.81, 9.09, 12.99], [-8.42, 6.17, 13.37], [-4.08, 12.77, 13.64], [-6.89, 5.56, 13.94], [-8.74, 7.74, 14.02], [-5.4, 10.41, 14.12], [-2.59, 10.37, 14.14], [-3.97, 11.3, 14.56], [-1.17, 10.3, 15.13], [-6.78, 5.5, 15.68], [-2.81, 7.97, 15.71], [-1.28, 8.77, 15.95], [-8.2, 6.32, 16.23], [-3.97, 11.62, 16.26], [-1.16, 11.62, 16.26], [-5.4, 14.07, 16.28], [-4.08, 8.77, 16.56], [-0.0, 7.97, 16.81], [-3.97, 13.24, 16.83], [-3.97, 10.3, 17.38], [-1.17, 11.3, 17.96], [-5.4, 10.37, 18.37], [-2.59, 10.41, 18.39], [-0.32, 7.74, 18.49], [-4.08, 13.3, 18.57], [-6.89, 5.03, 18.87], [-5.61, 6.17, 19.14], [-0.0, 9.09, 19.53], [-2.81, 12.97, 19.69], [-2.81, 10.05, 20.08], [-4.08, 8.9, 20.35], [-1.25, 9.47, 20.67], [-3.1, 11.63, 20.77], [-5.4, 14.24, 20.82], [-8.19, 6.51, 20.81], [-9.59, 7.4, 21.22], [-6.8, 6.42, 21.85], [-1.19, 9.38, 22.4], [-2.84, 11.85, 22.49], [-6.95, 4.98, 22.82], [-2.63, 10.18, 22.94], [-3.96, 7.7, 22.9], [-1.22, 7.75, 22.9], [-5.49, 10.05, 23.29], [-4.06, 12.63, 23.43], [-5.76, 4.71, 24.13], [-3.97, 9.3, 23.47], [-3.97, 14.22, 24.09], [-6.78, 7.35, 24.61], [-5.49, 14.08, 24.83], [-8.38, 6.94, 25.24], [-0.55, 11.55, 25.48], [-4.13, 9.3, 25.26], [-1.26, 8.78, 25.57], [-0.16, 10.03, 25.1], [-2.89, 8.37, 25.88], [-5.66, 8.5, 6.84], [-8.59, 10.08, 7.46], [-9.63, 8.8, 6.98], [-6.95, 9.38, 7.31], [2.19, 3.83, 7.11], [0.08, 6.88, 7.33], [2.95, 6.31, 7.68], [1.68, 7.31, 7.94], [4.45, 6.42, 8.45], [-6.82, 9.33, 9.13], [2.66, 4.72, 8.43], [-6.88, 12.6, 9.12], [-8.33, 10.05, 9.28], [1.59, 7.73, 9.61], [4.46, 7.7, 9.62], [0.17, 2.43, 9.61], [1.47, 4.97, 9.74], [-5.64, 11.85, 10.05], [-9.63, 9.36, 10.14], [1.62, 6.41, 10.69], [4.44, 7.4, 11.29], [0.22, 6.51, 11.71], [3.02, 6.5, 11.69], [-5.93, 11.62, 11.78], [-9.7, 9.43, 11.86], [-6.89, 8.9, 12.17], [-5.61, 10.05, 12.44], [-5.61, 12.97, 12.82], [-8.42, 9.09, 12.99], [2.81, 6.17, 13.37], [1.53, 5.03, 13.64], [-6.89, 13.3, 13.94], [2.49, 7.74, 14.02], [0.22, 2.66, 14.12], [-8.2, 10.37, 14.14], [1.64, 3.56, 14.56], [-6.78, 10.3, 15.13], [-6.78, 13.24, 15.68], [-8.42, 7.97, 15.71], [-6.89, 8.77, 15.95], [3.02, 6.32, 16.23], [1.64, 3.87, 16.26], [-6.78, 11.62, 16.26], [0.22, 6.32, 16.28], [-9.7, 8.77, 16.56], [-5.61, 7.97, 16.81], [1.64, 5.5, 16.83], [1.64, 2.56, 17.38], [-6.78, 11.3, 17.96], [0.22, 2.63, 18.37], [-8.2, 10.41, 18.39], [-5.93, 7.74, 18.49], [1.53, 5.56, 18.57], [-6.89, 12.77, 18.87], [-5.61, 13.92, 19.14], [-5.61, 9.09, 19.53], [2.81, 5.22, 19.69], [-8.42, 10.05, 20.08], [-9.7, 8.9, 20.35], [-6.86, 9.46, 20.66], [2.51, 3.89, 20.76], [0.21, 6.51, 20.83], [3.03, 6.51, 20.81], [1.64, 7.41, 21.24], [4.43, 6.41, 21.82], [-6.79, 9.37, 22.39], [2.79, 4.12, 22.48], [-6.94, 12.73, 22.81], [-8.22, 10.2, 22.89], [-9.57, 7.71, 22.88], [-6.84, 7.74, 22.93], [0.12, 2.34, 23.16], [1.56, 4.9, 23.42], [-5.73, 12.47, 24.11], [-9.59, 9.34, 23.36], [1.67, 6.47, 24.12], [4.47, 7.35, 24.54], [0.14, 6.33, 24.86], [2.91, 6.92, 25.24], [-6.12, 11.58, 25.47], [-9.73, 9.42, 25.12], [-6.86, 8.83, 25.56], [-5.74, 10.05, 25.09], [-8.51, 8.57, 25.83], [-0.04, 0.75, 6.84], [-2.97, 2.34, 7.46], [1.6, 8.8, 6.98], [-1.34, 1.63, 7.31], [-3.43, 3.83, 7.11], [-5.53, 6.88, 7.33], [-2.66, 6.31, 7.68], [-3.93, 7.31, 7.94], [-1.16, 6.42, 8.45], [-1.21, 1.58, 9.13], [-2.96, 4.72, 8.43], [-1.27, 4.86, 9.12], [-2.72, 2.3, 9.28], [-4.03, 7.73, 9.61], [-1.15, 7.7, 9.62], [0.17, 10.17, 9.61], [-4.15, 4.97, 9.74], [-0.03, 4.11, 10.05], [1.6, 9.36, 10.14], [-4.0, 6.41, 10.69], [-1.17, 7.4, 11.29], [-5.39, 6.51, 11.71], [-2.6, 6.5, 11.69], [-0.32, 3.87, 11.78], [1.53, 9.43, 11.86], [-1.28, 1.16, 12.17], [-0.0, 2.3, 12.44], [-0.0, 5.22, 12.82], [2.81, 9.09, 12.99], [-2.81, 6.17, 13.37], [-4.08, 5.03, 13.64], [-1.28, 5.56, 13.94], [-3.12, 7.74, 14.02], [0.22, 10.41, 14.12], [-2.59, 2.63, 14.14], [-3.97, 3.56, 14.56], [-1.17, 2.56, 15.13], [-1.17, 5.5, 15.68], [2.81, 7.97, 15.71], [-1.28, 1.03, 15.95], [-2.59, 6.32, 16.23], [-3.97, 3.87, 16.26], [-1.16, 3.87, 16.26], [-5.4, 6.32, 16.28], [1.53, 8.77, 16.56], [-0.0, 0.22, 16.81], [-3.97, 5.5, 16.83], [1.64, 10.3, 17.38], [-1.17, 3.56, 17.96], [0.22, 10.37, 18.37], [-2.59, 2.66, 18.39], [5.3, 7.74, 18.49], [-4.08, 5.56, 18.57], [-1.28, 5.03, 18.87], [-0.0, 6.17, 19.14], [-0.0, 1.35, 19.53], [-2.81, 5.22, 19.69], [-2.81, 2.3, 20.08], [1.53, 8.9, 20.35], [-1.26, 1.71, 20.64], [-3.1, 3.88, 20.76], [-5.41, 6.51, 20.83], [-2.58, 6.51, 20.8], [-3.98, 7.41, 21.23], [-1.19, 6.43, 21.82], [-1.2, 1.63, 22.36], [-2.84, 4.11, 22.49], [-1.34, 5.0, 22.8], [-2.63, 2.44, 22.92], [1.67, 7.72, 22.92], [4.4, 7.74, 22.88], [0.1, 10.04, 23.31], [-4.09, 4.86, 23.42], [-0.12, 4.75, 24.06], [1.64, 9.33, 23.47], [-3.98, 6.43, 24.08], [-1.16, 7.32, 24.57], [-5.5, 6.32, 24.86], [-2.71, 6.82, 25.17], [-0.55, 3.82, 25.38], [1.51, 9.37, 25.28], [-1.18, 1.09, 25.42], [-0.12, 2.32, 24.95], [2.83, 8.53, 25.86], [-2.28, 10.82, 49.14], [-2.82, 12.91, 47.96], [-2.82, 12.91, 45.52], [-2.29, 10.82, 44.34], [-2.83, 12.9, 41.05], [-2.3, 10.81, 39.86], [-2.3, 10.81, 37.43], [-2.83, 12.9, 36.25], [-2.29, 10.83, 32.96], [-2.83, 12.91, 31.76], [-2.86, 12.93, 29.32], [-2.28, 10.86, 28.13], [0.27, 8.0, 49.14], [-0.27, 10.09, 47.96], [-0.27, 10.09, 45.52], [0.27, 8.01, 44.34], [-0.28, 10.08, 41.05], [0.25, 7.99, 39.86], [0.25, 8.0, 37.43], [-0.28, 10.08, 36.25], [0.26, 8.01, 32.96], [-0.27, 10.1, 31.75], [-0.25, 10.13, 29.31], [0.28, 7.99, 28.21], [2.82, 5.19, 49.14], [2.29, 7.27, 47.96], [2.28, 7.27, 45.52], [2.82, 5.19, 44.34], [2.27, 7.26, 41.05], [2.81, 5.18, 39.86], [2.8, 5.18, 37.43], [2.27, 7.27, 36.25], [2.81, 5.19, 32.96], [2.27, 7.26, 31.82], [2.19, 7.14, 29.43], [2.81, 5.17, 28.09], [-6.88, 6.6, 49.14], [-7.41, 8.68, 47.96], [-7.41, 8.68, 45.52], [-6.88, 6.6, 44.34], [-7.42, 8.67, 41.05], [-6.89, 6.59, 39.86], [-6.89, 6.59, 37.43], [-7.42, 8.67, 36.25], [-6.88, 6.6, 32.96], [-7.41, 8.68, 31.82], [-7.29, 8.59, 29.43], [-6.87, 6.57, 28.15], [-4.33, 3.78, 49.14], [-4.86, 5.87, 47.96], [-4.86, 5.87, 45.52], [-4.33, 3.78, 44.34], [-4.87, 5.85, 41.05], [-4.34, 3.77, 39.86], [-4.34, 3.77, 37.43], [-4.87, 5.86, 36.25], [-4.33, 3.79, 32.96], [-4.85, 5.88, 31.76], [-4.9, 5.82, 29.3], [-4.33, 3.82, 28.05], [3.84, 8.71, 49.14], [-2.31, 3.05, 47.96], [-2.31, 3.05, 45.52], [3.84, 8.71, 44.34], [-2.32, 3.04, 41.05], [3.83, 8.7, 39.86], [3.83, 8.7, 37.43], [-2.32, 3.04, 36.25], [3.84, 8.71, 32.96], [-2.31, 3.06, 31.77], [-2.36, 3.22, 29.34], [3.66, 8.71, 28.31], [-4.84, 13.64, 49.14], [-10.98, 7.98, 47.96], [-10.98, 7.98, 45.52], [-4.84, 13.64, 44.34], [-11.0, 7.97, 41.05], [-4.85, 13.63, 39.86], [-4.85, 13.63, 37.43], [-11.0, 7.97, 36.25], [-4.84, 13.64, 32.96], [-11.0, 7.98, 31.75], [-10.97, 7.83, 29.26], [-4.86, 13.56, 28.04], [-5.86, 10.12, 49.14], [-6.39, 12.2, 47.96], [-6.39, 12.2, 45.52], [-5.86, 10.12, 44.34], [-6.4, 12.19, 41.05], [-5.87, 10.11, 39.86], [-5.87, 10.11, 37.43], [-6.4, 12.19, 36.25], [-5.86, 10.12, 32.96], [-6.4, 12.22, 31.76], [-6.43, 12.22, 29.33], [-5.84, 10.12, 28.28], [-3.3, 7.3, 49.14], [-3.84, 9.39, 47.96], [-3.84, 9.39, 45.52], [-3.31, 7.3, 44.34], [-3.85, 9.38, 41.05], [-3.32, 7.29, 39.86], [-3.32, 7.29, 37.43], [-3.85, 9.38, 36.25], [-3.31, 7.31, 32.96], [-3.84, 9.39, 31.82], [-3.81, 9.54, 29.45], [-3.3, 7.47, 28.24], [-0.75, 4.48, 49.14], [-1.29, 6.57, 47.96], [-1.29, 6.57, 45.52], [-0.75, 4.49, 44.34], [-1.3, 6.56, 41.05], [-0.77, 4.47, 39.86], [-0.77, 4.48, 37.43], [-1.3, 6.56, 36.25], [-0.76, 4.49, 32.96], [-1.3, 6.58, 31.77], [-1.25, 6.51, 29.34], [-0.78, 4.5, 28.0], [-9.43, 9.41, 49.14], [1.26, 3.75, 47.96], [1.26, 3.75, 45.52], [-9.43, 9.41, 44.34], [1.25, 3.74, 41.05], [-9.44, 9.4, 39.86], [-9.44, 9.4, 37.43], [1.25, 3.75, 36.25], [-9.43, 9.42, 32.96], [1.26, 3.75, 31.75], [1.2, 3.84, 29.27], [-9.31, 9.29, 28.19]], "largest_force_eV_per_A": 0.078}, "notes_on_the_results": {"warnings": ["Alone, the slab of Si₃N₄ has states deep in its gap, as a face that isn't fully reconstructed does. Its bare levels, the dipole and the work may therefore be far from a real surface's, and so may the line-up where the crystals hardly bond."]}, "run_times": ["structure search with the learned potential PET-MAD and D3 (384 atoms): 1,791 s on 16 vCPUs (AMD EPYC).", "r²SCAN+rVV10 potentials and edges of a bulk crystal in our DFT code, 2 runs (8 to 28 atoms): 7 to 8 s each on 16 vCPUs (AMD EPYC, Intel Xeon).", "HSE06 band edges of a bulk crystal in our DFT code, 2 runs (8 to 28 atoms): 7 to 12 s each on 16 vCPUs (AMD EPYC).", "r²SCAN+rVV10 relaxation of a slab in our DFT code, 5 runs (132 to 384 atoms): 113 to 1,954 s each on 16 vCPUs (AMD EPYC, Intel Xeon).", "r²SCAN+rVV10 single point of a slab in our DFT code, 5 runs (132 to 384 atoms): 131 to 903 s each on 16 vCPUs (Intel Xeon)."]}